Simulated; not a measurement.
{"formula": "Sr5Sb4", "space_group": "Cmce", "property": "band gap", "method": {"name": "HSE06, without phonons or spin–orbit coupling, but for the values that name the coupling", "program": "dft", "known_error": "In our tests on 27 semiconductors to which it gave under 1 eV, HSE06 missed the measured gap by 0.2 eV on average."}, "notes": ["HSE06's band edges were sought on its k-mesh, at points where the ground state's bands lie at or near their edges, and where its own levels pointed to a narrower gap. So a place that symmetry doesn't fix is usually taken from those bands, and is only rough.", "The change that spin–orbit coupling makes to the gap is from HSE06 made self-consistent with it.", "Coordinates of k are in the reciprocal axes of the conventional cell."], "values": {"band_gap_eV": 0.57, "gap_type": "indirect", "valence_top_at": "zone-boundary point k = (1, 0, 0)", "conduction_bottom_at": "near k = (0, 0, 0.46)", "least_direct_gap_eV": 0.98, "least_direct_gap_at": "near k = (0, 0.4, 0.01)", "band_gap_with_spin_orbit_eV": 0.55, "least_direct_gap_with_spin_orbit_eV": 0.89}, "structure": {"cell": {"a": 17.02, "b": 8.624, "c": 8.647}, "sites": [["Sr", "4a", 0, 0, 0], ["Sr", "16g", 0.1462, 0.1688, 0.3351], ["Sb", "8d", 0.1981, 0, 0], ["Sb", "8f", 0, 0.1181, 0.6184]], "relaxed_in": "r²SCAN+rVV10", "starting_structure": "a guess, made by putting other elements into a known structure and scaling its cell"}, "ground_state": {"method": "r²SCAN+rVV10", "program": "dft", "energy_above_hull_meV_per_atom": 0, "band_gap_eV": 0.29, "band_gap_with_spin_orbit_eV": 0.28, "magnetic_order": "none"}, "notes_on_the_results": {"notes": ["The remaining notes are on the crystal's structure and ground state.", "The crystal's relaxation began in space group Pnma with 36 atoms in the primitive cell, and ended within 0.03 Å of the higher symmetry of space group Cmce."]}, "run_times": {"this_property": ["HSE06 single point with band energies, 4 runs (18 atoms, 36 k-points): from 57 s (bands at 7 k-points) to 95 s (bands at 16 k-points) on 32 vCPUs (Intel Xeon), summing to 5.2 min.", "HSE06 single point with band energies (18 atoms, 6 k-points, bands at 3 k-points): 27 s on 16 vCPUs (Intel Xeon).", "HSE06+SOC single point with band energies (18 atoms, 6 k-points, bands at 3 k-points): 2.2 min on 32 vCPUs (Intel Xeon).", "Together these used 4.1 vCPU-hours."]}}